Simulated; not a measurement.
{"reaction": "Si(CH3)3(N(CH3)2) + SiCl(CH3)3 → SiCl(CH3)2(N(CH3)2) + Si(CH3)4", "what": "Exchange of ligands in the gas: CH3 on Si changes places with Cl on the Si of SiCl(CH3)3.", "about": "One reaction of two uncharged molecules in the gas. The first is a precursor for atomic layer or chemical vapour deposition, a fragment of one or the product of its earlier exchanges, and the other a co-reactant, etchant, by-product or radical that it may meet. Such reactions run where doses overlap, and are only analogues of those on a surface. The reaction was listed by rule, so the same pair may react faster in another way, and its molecules may never have been made. Each is taken as a monomer, though some, such as BH3 and many of Al's, dimerise. Formulas show which atoms are joined, and no multiple bonds.", "method": {"program": "PySCF 2.15.1, in Gaussian basis sets with density fitting. Elements beyond Kr have scalar-relativistic core potentials, and lighter ones no relativity.", "search": "The learned potential OrbMol-v2 searched each molecule's shapes, conformers and spins. It sought the path from random guesses with the bonds half made, and by drawing the free molecules together, and followed each saddle down on both sides. Isomers of one complex are taken to interconvert freely.", "structures": "The lowest few forms of each molecule and the lowest path's saddles were relaxed in ωB97X-D3(BJ), in def2-TZVP with def2-SVP on C and H. So were that path's intermediates, and the reactants' complex and the deepest one where the potential binds them by over 34 kJ/mol, in one whole spin. That functional also gave the harmonic vibrations (by finite differences), the dipoles, the Mayer bond orders and the Hirshfeld charges, whose free atoms are spherical, spin-restricted Hartree–Fock ones.", "energies": "Single points on those structures in def2-TZVPD, with no counterpoise correction. ωB97M-V is the main method, and each molecule has the spin that is lowest in it. Open shells are unrestricted, and so is a singlet saddle, pair's complex or molecule with a partly filled d shell, where ωB97X-D3(BJ) finds that lower. Those states were tested for stability only in that functional, from which the others start. The d⁰ molecules of Cr, Ru and Os were tested too, unless a doubt says otherwise, but are taken as open shells only where all four functionals prefer that by 8 kJ/mol or more, since exact exchange favours it. Other singlet molecules are restricted and untested. r²SCAN has no exact exchange, and usually puts barriers too low. Spin–orbit coupling is left out, but for the levels of free O, OH and halogen atoms, which are from separate first-order PBE0 runs in our DFT code.", "CCSD(T)": "On restricted Hartree–Fock orbitals with a frozen core, in def2-TZVPP, plus MP2's change on going to def2-QZVPP. It isn't extrapolated to a complete basis. Transition metals' outer s and p shells, and the d shells of Ga to Br and In to I, are correlated in these valence bases with no counterpoise correction, which overbinds their saddles and complexes (by up to 26 kJ/mol, or 39%, in a few tests in MP2).", "thermal_terms": "Ideal gases at 1 bar, of rigid rotors with unscaled harmonic vibrations, each in one conformer. The entropy of modes under about 100 cm⁻¹ is damped by Grimme's formula. All the methods share these terms.", "rates": "Transition-state theory from the free reactants over each saddle, with Eckart's tunnelling. That is in series with their meeting, as hard spheres 5 Å across, and with the products' parting, by detailed balance with such a meeting (or for a single product, with its falling apart at kT/h). They're forward rates, in the limit of high pressure, with any complex in a steady state. An error of 10 kJ/mol changes one eightfold at 300 °C. The shared entropies' error can be tenfold too, and isn't in the spread."}, "known_errors": ["Against measurements on small molecules, ωB97M-V missed three of our five marks. Its reaction enthalpies are off by 7 kJ/mol on average (8%) in 27 cases with no transition metal, which passed, and by 20 (24%) in 14 with one, which missed. Its 16 rates of abstraction are off threefold on average, which passed. Its 12 other rates are off twentyfold, and their changes between like cases by 106%, which missed. The worst are its only two of transition metals: Ti(NMe2)4 with NH3 is ten million times too slow, for no known reason, and Fe(CO)4 with H2, which changes spin, 20,000 times too fast. Its 20 activation energies are off by 7 kJ/mol (42%), which missed. In that order CCSD(T), which lacks that Ti case, is off by 6%, 16%, elevenfold, eightfold and 21%. Four more cases have no calculated rate. Nearly all the rates are of silanes and germanes, and none is of Mo, W, Ru, Rh or Ir, nor of an exchange between centres, a silylation, an addition to an oxo or a transfer of O.", "In 47 random cases with a rate, most of them small, a separate search from other random starts gave one over ten times higher in 1 (2%), by 300,000 times, and over ten times lower in 2.", "DFT refines only the potential's lowest saddle for a stage, unless that fails. "], "molecules": {"Si(CH3)3(N(CH3)2)": {"spin": "singlet", "reacting_bonds": ["Si–C 1.87 Å, order 1.13"], "charges_e": ["Si +0.41"], "dipole_D": 0.31, "symmetry_number": 1}, "SiCl(CH3)3": {"spin": "singlet", "reacting_bonds": ["Si–Cl 2.08 Å, order 1.09"], "charges_e": ["Si +0.39"], "dipole_D": 2.32, "symmetry_number": 3}, "SiCl(CH3)2(N(CH3)2)": {"spin": "singlet", "reacting_bonds": ["Si–Cl 2.09 Å, order 1.10"], "charges_e": ["Si +0.40"], "dipole_D": 2.15, "symmetry_number": 1}, "Si(CH3)4": {"spin": "singlet", "reacting_bonds": ["Si–C 1.88 Å, order 1.12"], "charges_e": ["Si +0.39"], "dipole_D": 0.0, "symmetry_number": 12}}, "reaction_enthalpy_at_298_K_kJ_mol": {"ωB97M-V": -8.6, "PW6B95-D3(BJ)": -8.9, "PBE0-D3(BJ)": -8.7, "r²SCAN-D4": -8.7, "CCSD(T)": -9.0, "range": "0.4 kJ/mol, 5% of their mean size", "signs": "agree"}, "of_which_zero_point_kJ_mol": 1.3, "reaction_entropy_at_298_K_J_mol_K": -15.8, "ωB97M-V_reaction_free_energy_at_1_bar_kJ_mol": {"100 °C": -2.7, "200 °C": -1.1, "300 °C": 0.5, "400 °C": 2.1}, "paths": [{"whole_spin": "singlet", "tries": 192, "path": "The lowest found. A lower one may exist.", "stages": [{"saddle_between": "the reactants' complex and an intermediate that of the reacting bonds has only the old Si–C and the new Si–C, by descents on the potential, whose saddle is like this one", "imaginary_mode_cm-1": "179i", "enthalpy_over_the_free_reactants_at_298_K_kJ_mol": {"ωB97M-V": 213.9, "PW6B95-D3(BJ)": 211.2, "PBE0-D3(BJ)": 206.6, "r²SCAN-D4": 209.5, "range": "7.3 kJ/mol, 3% of their mean size", "signs": "agree"}, "of_which_zero_point_kJ_mol": 3.9, "entropy_at_298_K_J_mol_K": -182.1, "parting": ["Si–C 1.93 Å, order 0.94", "Si–Cl 2.64 Å, order 0.46"], "forming": ["Si–Cl 3.78 Å, order 0.05", "Si–C 2.31 Å, order 0.48"], "other_bonds_between_the_two": ["H–Si 1.93 Å, order 0.16", "H–Cl 2.01 Å, order 0.16"], "charge_on_the_first_reactants_atoms_e": 0.17, "structure_Å": "C 0.00 0.00 0.00; H -0.23 -1.08 0.11; H -0.92 0.50 -0.33; H 0.75 0.09 -0.81; N 0.47 0.56 1.25; C 1.67 -0.09 1.75; H 2.51 -0.02 1.03; H 2.01 0.37 2.68; H 1.47 -1.16 1.94; Si 0.03 2.16 1.68; C 0.66 3.41 0.35; H 0.26 3.08 -0.61; H 0.33 4.42 0.63; H 1.74 3.16 0.57; C 0.75 2.66 3.32; H 0.47 1.95 4.11; H 0.37 3.66 3.60; H 1.85 2.72 3.26; C -1.83 2.36 1.66; H -2.29 1.69 2.41; H -2.27 2.12 0.69; H -2.11 3.39 1.92; C 1.14 5.27 -1.82; H 0.51 5.95 -1.22; H 0.48 4.60 -2.40; H 1.70 5.89 -2.54; Si 2.43 4.35 -0.79; C 3.21 3.19 -2.02; H 3.03 3.54 -3.05; H 2.77 2.18 -1.91; H 4.28 3.08 -1.82; C 3.29 5.70 0.14; H 2.91 5.75 1.17; H 4.37 5.48 0.22; H 3.13 6.67 -0.35; Cl 3.68 2.81 0.95"}, {"imaginary_mode_cm-1": "156i", "enthalpy_over_the_free_reactants_at_298_K_kJ_mol": {"ωB97M-V": 201.5, "PW6B95-D3(BJ)": 197.7, "PBE0-D3(BJ)": 195.8, "r²SCAN-D4": 197.3, "range": "5.7 kJ/mol, 3% of their mean size", "signs": "agree"}, "of_which_zero_point_kJ_mol": 5.1, "entropy_at_298_K_J_mol_K": -185.7, "parting": ["Si–C 2.38 Å, order 0.43", "Si–Cl 3.68 Å, order 0.04"], "forming": ["Si–Cl 2.86 Å, order 0.35", "Si–C 1.91 Å, order 0.95"], "other_bonds_between_the_two": ["H–Cl 2.03 Å, order 0.17"], "charge_on_the_first_reactants_atoms_e": 0.3, "structure_Å": "C 0.00 0.00 0.00; H 0.00 -1.01 0.43; H 0.55 0.65 0.69; H 0.56 -0.04 -0.95; N -1.36 0.47 -0.21; C -2.13 -0.41 -1.07; H -2.16 -1.42 -0.62; H -3.16 -0.04 -1.19; H -1.69 -0.47 -2.08; Si -1.81 2.05 0.16; C -1.02 2.51 1.80; H -1.32 3.53 2.09; H -1.41 1.81 2.56; H 0.08 2.46 1.84; C -0.34 3.65 -0.80; H 0.44 2.95 -0.48; H -0.58 4.38 -0.02; H -1.22 3.19 -1.35; C -3.58 2.55 0.30; H -3.89 2.50 1.36; H -4.23 1.94 -0.33; H -3.69 3.59 -0.05; C -1.01 5.68 -3.01; H -1.88 5.07 -3.29; H -0.65 6.22 -3.90; H -1.32 6.42 -2.26; Si 0.33 4.57 -2.34; C 0.87 3.28 -3.58; H 1.66 2.64 -3.17; H 0.01 2.65 -3.86; H 1.27 3.76 -4.49; C 1.80 5.58 -1.76; H 1.50 6.32 -1.00; H 2.58 4.93 -1.32; H 2.25 6.12 -2.60; Cl -2.56 2.31 -2.59"}], "lowest_complexes_found": [{"what": "an intermediate that of the reacting bonds has only the old Si–C and the new Si–C", "enthalpy_over_the_free_reactants_at_298_K_kJ_mol": {"ωB97M-V": 182.7, "PW6B95-D3(BJ)": 182.4, "PBE0-D3(BJ)": 169.0, "r²SCAN-D4": 171.1, "range": "13.7 kJ/mol, 8% of their mean size", "signs": "agree"}, "entropy_at_298_K_J_mol_K": -177.7, "parting": ["Si–C 2.00 Å, order 0.79", "Si–Cl 3.40 Å, order 0.08"], "forming": ["Si–Cl 3.35 Å, order 0.10", "Si–C 1.95 Å, order 0.86"], "other_bonds_between_the_two": ["H–Cl 1.79 Å, order 0.39"], "charge_on_the_first_reactants_atoms_e": 0.26}]}], "rates": {"°C": [100, 200, 300, 400], "log10_rate_constant_cm3_per_molecule_and_s": {"ωB97M-V": [-46.0, -39.6, -35.4, -32.5], "PW6B95-D3(BJ)": [-45.6, -39.3, -35.2, -32.3], "PBE0-D3(BJ)": [-45.0, -38.8, -34.8, -32.0], "r²SCAN-D4": [-45.4, -39.1, -35.0, -32.2], "range": [1.0, 0.8, 0.6, 0.5]}, "ωB97M-V_log10_chance_per_collision": [-36.5, -30.1, -26.0, -23.1], "ωB97M-V_limited_at_300_°C_by": "a saddle", "ωB97M-V_tunnelling_factor_at_the_highest_saddle": [1.0, 1.0, 1.0, 1.0]}, "run_times": ["search over shapes, conformers and spins, with the learned potential OrbMol-v2, 4 runs (14 to 22 atoms): 29 to 74 s each on 4 vCPUs (AMD EPYC).", "ωB97X-D3(BJ) relaxations and vibrations, and single points in four functionals, in PySCF, 4 runs (14 to 22 atoms): 279 to 908 s each on 8 vCPUs (AMD EPYC, Intel Xeon).", "search for a reaction's path, with the learned potential OrbMol-v2, 2 runs (36 atoms): 2,371 to 2,956 s each on 16 vCPUs (AMD EPYC).", "ωB97X-D3(BJ) saddle search and vibrations, and single points in four functionals, in PySCF, 2 runs (36 atoms): 4,433 to 9,305 s each on 16 vCPUs (AMD EPYC).", "ωB97X-D3(BJ) relaxation of a complex, its vibrations, and single points in four functionals, in PySCF (36 atoms): 5,030 s on 16 vCPUs (AMD EPYC).", "CCSD(T) in a triple-zeta basis, and MP2 in that and a quadruple-zeta one, in PySCF (22 atoms): 2,165 s on 32 vCPUs (AMD EPYC).", "CCSD(T) in a triple-zeta basis, and MP2 in that and a quadruple-zeta one, in PySCF, 3 runs (14 to 19 atoms): 504 to 3,277 s each on 16 vCPUs (AMD EPYC)."]}